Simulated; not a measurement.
{"formula": "YCuSe2", "space_group": "C2/m", "property": "phonon spectrum", "method": {"name": "harmonic phonons by finite displacements in r²SCAN", "program": "The DFT code for the forces and phonopy 4.13 for the interpolation, with our own scripts for the force constants and sums", "known_error": "In our tests of r²SCAN on insulators without moments, the highest optical frequency at Γ, without any longitudinal shift, was typically 1.3% from the measured one (91 crystals) and the entropy at 298 K 1.2% (62), with nine in ten within about 6 and 4%, but one soft polar mode was 30% too low."}, "notes": ["The force constants are from frozen waves at 6 distinct wavevectors, on a superlattice that is at least 8 Å across.", "The LO–TO splitting is from Born charges and ε∞ found by perturbation theory with r²SCAN.", "The optical frequencies at Γ are without the shift of the longitudinal modes.", "On a superlattice under 10 Å across the displacements may be off by 5% or more, since it has few of the long waves on which they rest.", "The sums over the modes are given whether or not the crystal survives to each temperature, and leave out anharmonicity and thermal expansion.", "An instability between the calculated wavevectors could be missed, as could a weak one to a uniform strain.", "The Debye temperature is that of a Debye spectrum with the same mean frequency, and can lie far from the usual one, which rests on the sound waves.", "The dispersion's lines are in the reciprocal axes of the conventional cell, and run from Γ up to the wave that doubles the primitive cell. A point with * is interpolated, which is least sure for the lowest branches, and can make a real mode imaginary. At ζ = 0 the longitudinal modes have their shift for that direction. On a superlattice under 10 Å across, a low mode with * can be off by half or more, as one was in our test of HfVGe.", "Wavevectors q are in the reciprocal axes of the conventional cell.", "The remaining notes are on the crystal's structure and ground state.", "r²SCAN puts Cu's and Ag's filled d levels too high, so such a compound's gap is typically 0.6 to 1.1 eV too narrow, and can close."], "structure": {"cell": {"a": 14.556, "b": 4.07, "c": 7.088, "beta": 117.98}, "sites": [["Y", "4i", 0.2496, 0, 0.255], ["Cu", "4i", 0.0642, 0, 0.4056], ["Se", "4i", 0.1267, 0, 0.7954], ["Se", "4i", 0.3805, 0, 0.7058]], "relaxed_in": "r²SCAN", "starting_structure": "a guess, made by putting other elements into another crystal's structure, and relaxing or resizing it with learned potentials"}, "values": {"has_imaginary_modes": false, "highest_frequency_cm-1": 242, "optical_frequencies_at_gamma_cm-1": [68, 70, 88, 89, 89, 104, 108, 119, 124, 148, 150, 161, 163, 174, 178, 183, 183, 186, 199, 208, 209], "highest_longitudinal_frequency_at_gamma_cm-1": 235, "frequencies_at_zone_boundary_cm-1": {"q = (1, 0, 0)": [33, 35, 69, 80, 89, 89, 90, 93, 99, 101, 114, 125, 146, 149, 155, 160, 171, 172, 183, 184, 187, 196, 219, 242], "q = (0, 0, 1/2)": [37, 40, 55, 64, 83, 84, 87, 89, 91, 111, 129, 135, 149, 150, 163, 167, 174, 183, 185, 185, 196, 199, 199, 224], "q = (1, 0, 1/2)": [50, 50, 68, 72, 81, 81, 91, 93, 103, 106, 122, 130, 146, 149, 159, 161, 170, 182, 184, 185, 185, 200, 220, 228], "q = (1/2, 1/2, 0)": [66, 73, 84, 89, 91, 93, 101, 102, 102, 105, 144, 147, 155, 156, 161, 161, 173, 175, 188, 192, 198, 200, 202, 212], "q = (1/2, 1/2, 1/2)": [70, 73, 76, 86, 87, 90, 96, 96, 111, 113, 128, 132, 154, 158, 161, 164, 173, 175, 184, 188, 199, 202, 206, 219]}, "dispersion_cm-1": {"(ζ, 0, 0)": {"ζ = 0": [0, 0, 0, 68, 70, 88, 89, 89, 104, 108, 121, 124, 148, 151, 161, 163, 175, 178, 183, 183, 186, 199, 209, 236], "ζ = 1/4*": [12, 13, 28, 68, 73, 88, 89, 89, 102, 110, 120, 124, 148, 150, 160, 163, 173, 177, 183, 183, 186, 200, 210, 237], "ζ = 1/2*": [23, 25, 55, 69, 78, 88, 89, 89, 100, 110, 117, 124, 147, 150, 158, 164, 171, 175, 183, 184, 186, 199, 213, 239], "ζ = 3/4*": [30, 32, 69, 77, 80, 89, 89, 91, 98, 108, 114, 124, 146, 150, 156, 161, 170, 173, 183, 184, 187, 197, 217, 241], "ζ = 1": [33, 35, 69, 80, 89, 89, 90, 93, 99, 101, 114, 125, 146, 149, 155, 160, 171, 172, 183, 184, 187, 196, 219, 242]}, "(0, ζ, 0)": {"ζ = 0": [0, 0, 0, 68, 70, 88, 89, 90, 104, 108, 119, 124, 151, 161, 163, 163, 174, 178, 183, 185, 199, 208, 209, 228], "ζ = 1/4*": [45, 52, 76, 81, 86, 91, 95, 102, 108, 109, 124, 125, 147, 151, 163, 175, 177, 178, 184, 189, 191, 198, 204, 226], "ζ = 1/2*": [68, 70, 84, 88, 93, 94, 100, 101, 102, 105, 145, 146, 155, 156, 160, 161, 173, 175, 189, 194, 197, 200, 202, 212], "ζ = 3/4*": [56, 69, 72, 78, 89, 89, 97, 98, 105, 110, 128, 132, 148, 153, 165, 170, 176, 180, 183, 185, 196, 201, 204, 216], "ζ = 1": [33, 35, 69, 80, 89, 89, 90, 93, 99, 101, 114, 125, 146, 149, 155, 160, 171, 172, 183, 184, 187, 196, 219, 242]}, "(0, 0, ζ)": {"ζ = 0": [0, 0, 0, 68, 70, 88, 89, 89, 104, 111, 119, 124, 148, 151, 163, 172, 178, 182, 183, 183, 199, 200, 209, 230], "ζ = 1/8*": [13, 14, 24, 68, 70, 88, 89, 89, 97, 115, 123, 124, 148, 150, 163, 173, 177, 181, 183, 183, 199, 200, 208, 229], "ζ = 1/4*": [25, 26, 45, 67, 69, 86, 89, 90, 91, 114, 125, 130, 149, 150, 165, 172, 177, 178, 183, 184, 198, 199, 206, 227], "ζ = 3/8*": [34, 36, 54, 65, 76, 85, 89, 89, 91, 112, 127, 134, 149, 150, 166, 167, 175, 182, 183, 185, 196, 198, 202, 225], "ζ = 1/2": [37, 40, 55, 64, 83, 84, 87, 89, 91, 111, 129, 135, 149, 150, 163, 167, 174, 183, 185, 185, 196, 199, 199, 224]}}, "density_of_states": {"bin_width_cm-1": 20, "percent_of_modes": [0, 1, 3, 11, 18, 9, 7, 9, 16, 16, 8, 3, 0]}, "mean_frequency_cm-1": 137, "mean_frequency_by_element_cm-1": {"Y": 141, "Cu": 110, "Se": 148}, "debye_temperature_of_the_mean_frequency_K": 262, "widest_gap_cm-1": 0, "zero_point_energy_meV_per_atom": 25.4, "vibrational_free_energy_meV_per_atom": {"50 K": 25, "100 K": 20, "200 K": -3, "298 K": -37, "600 K": -185, "1000 K": -441}, "vibrational_entropy_J_per_K_mol_atoms": {"50 K": 4.6, "100 K": 14.1, "200 K": 28.5, "298 K": 37.9, "600 K": 55.0, "1000 K": 67.6}, "isochoric_heat_capacity_J_per_K_mol_atoms": {"50 K": 9.2, "100 K": 18.0, "200 K": 22.8, "298 K": 24.0, "600 K": 24.7, "1000 K": 24.9}, "isochoric_specific_heat_at_298_K_J_per_g_K": 0.309, "mean_on_site_force_constant_N_per_m": {"Y": 118, "Cu": 52, "Se": 112}, "rms_displacement_along_one_axis_at_298_K_Å": {"Y": 0.091, "Cu": 0.12, "Se": 0.091}, "rms_displacement_along_one_axis_at_0_K_Å": {"Y": 0.041, "Cu": 0.053, "Se": 0.042}, "rms_displacement_by_axis_at_298_K_Å": {"Y": {"a": 0.097, "b": 0.085, "c": 0.089}, "Cu": {"a": 0.119, "b": 0.119, "c": 0.128}, "Se": {"a": 0.089, "b": 0.091, "c": 0.093}}}, "ground_state": {"method": "r²SCAN", "program": "dft", "energy_above_hull_meV_per_atom": 3, "magnetic_order": "none"}, "notes_on_the_results": {"notes": ["The zone's boundary is listed only where a wave doubles the cell. The softest mode there has 49% of its kinetic energy on Se, 32% on Y and 19% on Cu, and moves the atoms mostly along c.", "The spectrum has no gap wider than 6 cm⁻¹."]}, "run_times": {"this_property": ["r²SCAN single point, 17 runs (8 atoms, 128 k-points): 20 to 34 s each on 4 vCPUs (AMD EPYC), summing to 8.5 min.", "r²SCAN single point, 48 runs (16 atoms, 64 k-points): 11 to 22 s each on 16 vCPUs (AMD EPYC), summing to 14 min.", "r²SCAN DFPT permittivity and Born charges with their ground state (8 atoms, 135 k-points, further k-points of its own for the field's response): 52 s on 16 vCPUs (AMD EPYC).", "phonopy, phonon spectrum and thermal properties from given force constants (8 atoms): 3 s on 4 vCPUs (AMD EPYC).", "phonopy, phonon density of states from given force constants (8 atoms): 2 s on 4 vCPUs (AMD EPYC).", "phonopy, phonon dispersion from given force constants (8 atoms): 2 s on 4 vCPUs (AMD EPYC).", "Together these used 4.5 vCPU-hours."]}}